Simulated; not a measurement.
{"material": "R-3m LiPb(01-12) on Ia-3 Dy₂O₃(110)", "family": "metals on semiconductors and insulators", "design": {"substrate": "Dy2O3", "film": "LiPb", "fit": 1}, "method": "One abrupt interface between two stoichiometric slabs in vacuum, at 0 K, with the film strained to the substrate. Indices are on the axes of each space group's standard setting. Each crystal was relaxed beforehand in r²SCAN+rVV10 in VASP. The learned potential PET-MAD ranked its faces and endings, and with D3 chose the arrangement, and but for magnetic metals and some other magnets set the film's thinning and inner displacements and each slab's far face, which DFT holds as they are. r²SCAN+rVV10 in our DFT code (PAW, 480 eV, dipole correction) relaxed up to 6 Å on each side of the interface, and the same atoms of each slab alone, for up to three pairs of endings. The values are those of the pair with the highest work of separation less the cost of its two cuts, which is the potential's less what the bare slabs gain in DFT. Band edges are those of the unstrained bulk crystals in HSE06, plus any spin–orbit shift from r²SCAN in VASP, lined up by the atoms' potentials in each slab's middle, and followed to the interface along any field there.", "check_against_measurements": {"summary": "The barriers were compared with published measurements on 249 pairs, whatever face was measured and with a pair's two barriers related by its measured gap, and were 0.45 eV off for electrons and 0.53 for holes (root mean square), with the largest misses on wide gaps. Their differences between two substrates under one metal beat predicting none, though for electrons only narrowly without the gaps of over 5 eV, but those between two metals on one substrate didn't: they were 0.44 eV off against 0.38, though 70% of those measured at 0.2 eV or more had the right sign. The works were compared with those of 62 pairs, mostly from liquid drops on ceramics or glass and then raised by 28% (the median by which the solid metals' calculated surface energies exceed their liquids' measured surface tensions), and were 0.76 J/m² too high on average, most of all on nitrides, SiC and diamond, and their differences were worse than predicting none (1.04 against 0.54 J/m²). The dipole is unchecked. Where two metals' barriers were calculated to differ by 0.65 eV or more, the measured difference was typically a third of that, so a ranking of metals is the calculation's, and may not hold in real contacts. The 25 electron barriers that were calculated at 0.6 eV or less, with 1.5 eV or more for holes, were 0.5 eV too low on average. About a fifth of the library was added after this comparison: most of its magnets, ordered alloys and semimetals, every crystal of over 24 atoms, and those with Pr, Nd or a noble gas. Eleven electron barriers with those metals, seven of them Cr's, were then 0.77 eV off, or 0.43 without Cr on BN, which was 2.2 eV too low. Three more were stopped unfinished.", "properties": {"electron barrier": {"bar": "missed, with an error in a change of substrate of 0.63 eV, against a bar of 0.40 and 1.31 for predicting no change", "least_change_taken_as_resolved": "0.65 eV"}, "hole barrier": {"bar": "missed, with an error in a change of substrate of 0.80 eV, against a bar of 0.40 and 1.71 for predicting no change", "least_change_taken_as_resolved": "0.8 eV"}}, "failed": {"a barrier's change between two metals on one substrate": "an error of 0.44 eV, against a bar of 0.40 and 0.38 for predicting no change", "work of separation": "an error in a change of 1.04 J/m², against a bar of 0.45 and 0.54 for predicting no change"}}, "known_limit": "Against measurements of liquid metals on crystals with a gap, this method's works of separation did worse than predicting no change. They are those of ideal, clean faces, and can be many times the measured ones, above all on diamond, SiC and nitrides. Where our DFT code holds a lanthanide's 4f shell in the core, it uses pslibrary's PAW files with an added f projector. That projector was set by agreement with VASP, so a repeat in VASP isn't wholly independent.", "warnings": ["The 4f electrons of Dy are held in the core, as for a trivalent atom, by pslibrary's PAW files with an added f projector that was set by agreement with VASP.", "Only those faces of Dy₂O₃ that have small cells were tried, so it may have one of lower energy.", "Nothing tests how far the two crystals would react in time, or whether this interface could be grown. Other faces, endings or oxygen contents can give very different values."], "caution": "Some of these results are doubtful; see the notes after them.", "substrate": {"formula": "Dy2O3", "space_group": "Ia-3", "lattice_lengths_A": [10.57, 10.57, 10.57], "face": "(110)", "cells_in_the_ending": 1, "outer_planes_before_relaxing": "DyO₃, Dy₃O₂ at 0.4 Å, O at 0.6 Å, Dy₃O₃ at 2.1 Å", "on_the_relaxed_bare_face": "each element's outermost atom lies at a depth of 0.0 Å for O and 0.2 Å for Dy", "hse06_gap_eV": 5.49, "r2scan_rvv10_gap_without_spin_orbit_coupling_eV": 4.43, "spin_orbit_coupling_included": true, "bare_ionisation_energy_eV": 6.06, "bare_electron_affinity_eV": 0.57}, "film": {"formula": "LiPb", "space_group": "R-3m", "lattice_lengths_A": [4.973, 4.973, 6.115], "face": "(01-12)", "cells_in_the_ending": 1, "outer_planes_before_relaxing": "LiPb, LiPb at 2.5 Å", "on_the_relaxed_bare_face": "each element's outermost atom lies at a depth of 0.0 Å for Li and 0.1 Å for Pb", "note": "The lattice lengths are the unstrained crystal's, and the bare levels the strained film's.", "bare_work_function_eV": 3.8}, "fit": "9 cells of LiPb(01-12) on 2 of Dy₂O₃(110), with [4-3-11] along [001], in 158.0 Å² and 290 atoms; the film is strained by +0.2% and +0.1% in the plane and −0.1% along its normal", "values": {"electron_barrier_eV": 1.68, "hole_barrier_eV": 3.82, "work_of_separation_J_per_m2": 1.06, "shortest_distance_across_A": 1.82, "interface_dipole_eV": 1.56}, "standard_errors": {"electron_barrier_eV": 0.02, "hole_barrier_eV": 0.02, "interface_dipole_eV": 0.13}, "definitions": {"electron_barrier_eV": "The substrate's conduction edge less the Fermi level.", "hole_barrier_eV": "The Fermi level less the substrate's valence edge.", "work_of_separation_J_per_m2": "The energy to part the interface into two relaxed slabs, with the film still strained.", "shortest_distance_across_A": "The shortest distance between an atom of the substrate and one of the film.", "interface_dipole_eV": "How far joining raises the film's levels against the substrate's, from where a common vacuum level puts them.", "standard_errors": "Rough allowances for tied endings, a field in a slab, charge in r²SCAN's bands or a semimetal's gap on the k-mesh. They aren't statistical, and leave out the method's own error."}, "search": ["the learned potential PET-MAD, with D3's dispersion, relaxed 32 placings of 2 pairs of endings, and has a work of separation of 1.13 J/m² for this one", "Dy₂O₃ ends, before relaxing and in one cell of its face, in DyO₃, Dy₃O₂ at 0.4 Å, O at 0.6 Å, Dy₃O₃ at 2.1 Å", "LiPb ends, before relaxing and in one cell of its face, in LiPb, LiPb at 2.5 Å", "the potential has no spin, and was given Y in place of Dy"], "other_endings": ["in the same DFT with Dy₂O₃ ending in Dy₃O₃, DyO₃ at 0.4 Å, DyO₃ at 1.9 Å, Dy₃O₂ at 2.2 Å, which ranks 0.00 J/m² behind: electron barrier 1.63 eV, hole barrier 3.86 eV, dipole +1.81 eV and work of separation 1.06 J/m², with a bare ionisation energy of 5.86 eV for Dy₂O₃ and Li–O nearest across (its joined cell's furthest atom, of Li, moved 2.73 Å; less sure, for a rearranged joined cell and the start of a reaction or of mixing)", "another pair of endings ties with the first, in this ranking or in the potential's alone, so its values could have come first"], "bonding": "shortest distance across 1.82 Å (Li–O, the film's atom first); contacts within 1.17 times their covalent radii and 0.7 Å of both atoms' shortest: Li–O 6.3 per nm² at 1.82–1.97 Å, Pb–Dy 7.0 per nm² at 3.28–3.92 Å, Li–Dy 0.6 per nm² at 3.46 Å", "structure": {"cell_A": [[6.102, 8.63, 0.0], [-12.205, 8.63, 0.0], [0.0, 0.0, 43.2]], "symbols": "Dy O O O Dy Dy O O O Dy O Dy O O Dy Dy O O Dy O Dy O O O Dy Dy O O O Dy O Dy O O Dy Dy O O Dy O Dy O O O Dy Dy O O O Dy O Dy O O Dy Dy O O Dy O Dy O O O Dy Dy O O O Dy O Dy O O Dy Dy O O Dy O Dy O O O Dy Dy O O O Dy O Dy O O Dy Dy O O Dy O Dy O O O Dy Dy O O O Dy O Dy O O Dy Dy O O Dy O Dy O O O Dy Dy O O O Dy O Dy O O Dy Dy O O Dy O Dy O O O Dy Dy O O O Dy O Dy O O Dy Dy O O Dy O Dy O O O Dy Dy O O O Dy O Dy O O Dy Dy O O Dy O Dy O O O Dy Dy O O O Dy O Dy O O Dy Dy O O Dy O Li Pb Li Pb Li Pb Li Pb Li Pb Li Pb Li Pb Li Pb Li Pb Li Pb Li Pb Li Pb Li Pb Li Pb Li Pb Li Pb Li Pb Li Pb Li Pb Li Pb Li Pb Li Pb Li Pb Li Pb Li Pb Li Pb Li Pb Li Pb Li Pb Li Pb Li Pb Li Pb Li Pb Li Pb Li Pb Li Pb Li Pb Li Pb Li Pb Li Pb Li Pb Li Pb Li Pb Li Pb Li Pb", "substrate_atoms": 200, "positions_from_the_learned_potential_A": [[1.73, 5.12, 6.72], [5.41, 7.99, 6.69], [-7.06, 9.45, 6.68], [-8.28, 13.76, 6.76], [-7.83, 11.55, 6.92], [-1.75, 7.25, 6.94], [-5.72, 11.9, 7.07], [2.04, 3.06, 7.01], [-0.43, 5.51, 6.89], [-4.91, 9.81, 7.1], [-0.76, 8.54, 8.31], [4.39, 6.59, 8.3], [2.03, 6.39, 8.43], [-0.49, 2.27, 8.59], [-1.5, 4.28, 8.56], [-7.66, 8.61, 8.62], [-5.61, 14.95, 8.71], [-8.19, 10.8, 8.95], [-10.52, 10.64, 8.91], [-5.42, 8.72, 8.96], [-1.33, 7.39, 10.33], [-5.62, 11.87, 10.37], [-8.14, 14.23, 10.35], [-0.47, 5.25, 10.46], [1.72, 5.67, 10.55], [-4.4, 9.99, 10.54], [2.05, 3.47, 10.62], [0.83, 7.83, 10.7], [-11.36, 9.42, 10.71], [-7.81, 12.02, 10.78], [3.9, 8.62, 12.09], [-4.77, 13.08, 12.17], [-2.32, 6.71, 12.18], [-8.43, 10.47, 12.32], [4.58, 6.47, 12.41], [1.53, 2.16, 12.41], [-0.73, 2.48, 12.5], [2.32, 6.24, 12.64], [1.72, 8.49, 12.65], [-6.95, 12.95, 12.73], [-4.38, 9.57, 14.04], [2.2, 3.51, 14.11], [-0.85, 5.11, 14.12], [-11.21, 9.49, 14.2], [-1.72, 7.27, 14.28], [-7.82, 11.59, 14.28], [0.47, 7.7, 14.35], [5.11, 7.37, 14.43], [-6.58, 9.72, 14.44], [1.33, 5.53, 14.52], [-6.83, 12.86, 15.82], [1.33, 2.3, 15.9], [-4.05, 10.74, 15.91], [2.58, 6.61, 16.06], [-7.63, 8.63, 16.14], [-1.53, 4.32, 16.14], [-8.68, 10.65, 16.23], [-2.05, 6.52, 16.38], [-7.43, 14.96, 16.39], [0.73, 4.4, 16.46], [-7.43, 11.73, 17.77], [0.47, 7.54, 17.85], [-11.21, 9.89, 17.86], [-6.58, 9.56, 17.94], [-4.38, 9.99, 18.01], [1.72, 5.67, 18.01], [5.11, 7.77, 18.09], [-5.25, 12.15, 18.17], [-8.3, 13.75, 18.18], [-1.72, 7.69, 18.25], [0.84, 4.32, 19.58], [-7.84, 8.77, 19.64], [-8.43, 11.03, 19.67], [-5.38, 14.78, 19.83], [-10.67, 10.78, 19.86], [-7.62, 15.1, 19.87], [2.33, 6.8, 19.98], [-3.77, 10.55, 20.13], [-1.32, 4.17, 20.09], [-10.03, 8.62, 20.2], [1.73, 5.28, 21.52], [5.24, 7.78, 21.65], [-6.99, 9.46, 21.62], [-8.18, 13.82, 21.69], [-7.83, 11.62, 21.79], [-1.73, 7.28, 21.78], [-5.6, 12.01, 21.88], [2.02, 3.07, 21.9], [-0.47, 5.38, 21.96], [-4.78, 9.84, 22.0], [-0.79, 8.56, 23.47], [4.36, 6.62, 23.38], [2.03, 6.43, 23.43], [-0.52, 2.24, 23.62], [-1.48, 4.31, 23.52], [-7.66, 8.62, 23.55], [-5.7, 14.77, 23.74], [-8.26, 10.89, 23.86], [-10.5, 10.58, 23.72], [-5.45, 8.76, 23.9], [-1.32, 13.75, 6.72], [-3.74, 7.99, 6.69], [2.09, 9.45, 6.68], [-5.23, 5.13, 6.76], [1.32, 11.55, 6.92], [-4.8, 15.88, 6.94], [-2.67, 3.27, 7.07], [-1.01, 11.7, 7.01], [-3.49, 14.14, 6.89], [4.25, 9.81, 7.1], [-9.91, 8.54, 8.31], [-4.77, 6.59, 8.3], [-7.12, 6.39, 8.43], [-3.54, 10.9, 8.59], [-4.55, 12.91, 8.56], [1.5, 8.61, 8.62], [-2.56, 6.32, 8.71], [0.96, 10.8, 8.95], [-1.37, 10.64, 8.91], [3.73, 8.72, 8.96], [-4.38, 16.02, 10.33], [-2.57, 3.24, 10.37], [-5.09, 5.6, 10.35], [-3.53, 13.88, 10.46], [-7.43, 5.67, 10.55], [-1.35, 1.36, 10.54], [-1.0, 12.1, 10.62], [-8.32, 7.83, 10.7], [-2.2, 9.42, 10.71], [-4.76, 3.39, 10.78], [-5.25, 8.62, 12.09], [-1.72, 4.45, 12.17], [-5.38, 15.34, 12.18], [0.73, 10.47, 12.32], [-4.58, 6.47, 12.41], [-1.53, 10.79, 12.41], [-3.78, 11.11, 12.5], [-6.83, 6.24, 12.64], [-7.43, 8.49, 12.65], [-3.9, 4.32, 12.73], [-1.33, 0.94, 14.04], [-0.85, 12.14, 14.11], [-3.9, 13.74, 14.12], [-2.05, 9.49, 14.2], [-4.77, 15.9, 14.28], [1.33, 11.59, 14.28], [-8.68, 7.7, 14.35], [-4.05, 7.37, 14.43], [2.58, 9.72, 14.44], [-1.72, 14.16, 14.52], [-3.78, 4.23, 15.82], [-1.72, 10.93, 15.9], [-1.0, 2.11, 15.91], [-6.58, 6.61, 16.06], [1.53, 8.63, 16.14], [-4.58, 12.95, 16.14], [0.47, 10.65, 16.23], [-5.11, 15.15, 16.38], [-4.38, 6.33, 16.39], [-2.32, 13.03, 16.46], [-4.38, 3.1, 17.77], [-8.68, 7.54, 17.85], [-2.05, 9.89, 17.86], [2.58, 9.56, 17.94], [-1.33, 1.36, 18.01], [-7.43, 5.67, 18.01], [-4.05, 7.77, 18.09], [-2.2, 3.52, 18.17], [-5.25, 5.12, 18.18], [-10.88, 7.69, 18.25], [-2.2, 12.95, 19.59], [1.33, 8.77, 19.63], [0.73, 11.03, 19.67], [-2.32, 6.16, 19.84], [-1.52, 10.8, 19.87], [-4.58, 6.47, 19.87], [-6.81, 6.81, 19.97], [-0.73, 1.92, 20.14], [-4.37, 12.81, 20.1], [-0.85, 8.65, 20.25], [-7.4, 5.3, 21.55], [-3.92, 7.81, 21.64], [2.19, 9.43, 21.61], [-5.09, 5.19, 21.69], [1.35, 11.62, 21.75], [-4.78, 15.89, 21.81], [-2.53, 3.38, 21.88], [-0.98, 11.69, 21.93], [-3.52, 14.0, 21.95], [4.38, 9.82, 22.01], [-9.89, 8.62, 23.19], [-4.8, 6.69, 23.39], [-7.04, 6.55, 23.3], [-3.48, 10.89, 23.56], [-4.5, 12.93, 23.53], [1.54, 8.63, 23.57], [-2.59, 6.22, 23.64], [1.01, 10.83, 23.81], [-1.28, 10.65, 23.8], [3.75, 8.68, 23.9], [-0.95, 8.59, 36.52], [0.07, 11.46, 36.51], [1.09, 10.02, 33.99], [-1.96, 10.02, 34.08], [-0.95, 8.58, 31.55], [0.07, 11.45, 31.55], [0.94, 9.93, 29.13], [-2.09, 9.68, 29.06], [-1.69, 7.47, 24.74], [-0.7, 11.31, 26.91], [-2.98, 11.46, 36.52], [-8.07, 5.71, 36.51], [-0.95, 12.9, 33.99], [-4.0, 12.9, 34.08], [-2.98, 11.45, 31.55], [-1.96, 14.33, 31.55], [-1.05, 12.98, 29.17], [-4.0, 13.02, 29.14], [-4.47, 9.95, 24.88], [-2.58, 13.84, 26.35], [-5.02, 5.71, 36.52], [-4.0, 8.59, 36.51], [-2.98, 7.15, 33.99], [-6.03, 7.15, 34.08], [-5.02, 5.7, 31.55], [-4.0, 8.58, 31.55], [-2.88, 6.69, 29.09], [-5.88, 7.23, 29.21], [-5.65, 5.51, 26.94], [-3.79, 8.16, 26.84], [-5.02, 14.34, 36.52], [-10.1, 8.59, 36.51], [-9.09, 7.15, 33.99], [-6.03, 15.78, 34.08], [-5.02, 14.33, 31.55], [-10.1, 8.58, 31.55], [-8.91, 7.13, 28.89], [-5.87, 15.86, 28.76], [-5.27, 15.2, 25.49], [-9.88, 8.93, 26.67], [-7.05, 8.59, 36.52], [-6.03, 11.46, 36.51], [-5.02, 10.02, 33.99], [-8.07, 10.02, 34.08], [-7.05, 8.58, 31.55], [-6.03, 11.45, 31.55], [-5.09, 10.18, 28.96], [-8.18, 10.09, 29.09], [-6.76, 8.72, 26.93], [-5.52, 12.1, 26.65], [5.15, 8.59, 36.52], [0.07, 2.83, 36.51], [-11.12, 10.02, 33.99], [-1.96, 1.39, 34.08], [5.16, 8.58, 31.55], [0.07, 2.82, 31.55], [0.96, 1.51, 29.09], [4.05, 10.07, 28.54], [-1.32, 1.11, 24.99], [0.62, 3.24, 26.62], [-9.08, 11.46, 36.52], [-8.07, 14.34, 36.51], [-7.05, 12.9, 33.99], [2.1, 4.27, 34.08], [-9.08, 11.45, 31.55], [-8.07, 14.33, 31.55], [-6.98, 12.94, 29.11], [2.22, 4.39, 29.01], [-8.12, 11.48, 25.57], [-8.04, 14.34, 26.75], [-2.98, 2.83, 36.52], [-1.97, 5.71, 36.51], [-0.95, 4.27, 33.99], [-4.0, 4.27, 34.08], [-2.98, 2.82, 31.55], [-1.96, 5.7, 31.55], [-0.93, 4.24, 29.0], [-4.12, 3.99, 29.04], [1.65, 11.41, 25.4], [-2.7, 5.16, 26.52], [1.09, 5.71, 36.52], [2.1, 8.59, 36.51], [3.12, 7.15, 33.99], [0.07, 7.15, 34.08], [1.09, 5.7, 31.55], [2.1, 8.58, 31.55], [3.28, 7.21, 29.18], [0.13, 7.08, 29.0], [1.71, 5.73, 25.11], [1.98, 8.36, 26.81]], "relaxed_positions_A": [[1.73, 5.12, 6.72], [5.41, 7.99, 6.69], [-7.06, 9.45, 6.68], [-8.28, 13.76, 6.76], [-7.83, 11.55, 6.92], [-1.75, 7.25, 6.94], [-5.72, 11.9, 7.07], [2.04, 3.06, 7.01], [-0.43, 5.51, 6.89], [-4.91, 9.81, 7.1], [-0.76, 8.54, 8.31], [4.39, 6.59, 8.3], [2.03, 6.39, 8.43], [-0.49, 2.27, 8.59], [-1.5, 4.28, 8.56], [-7.66, 8.61, 8.62], [-5.61, 14.95, 8.71], [-8.19, 10.8, 8.95], [-10.52, 10.64, 8.91], [-5.42, 8.72, 8.96], [-1.33, 7.39, 10.33], [-5.62, 11.87, 10.37], [-8.14, 14.23, 10.35], [-0.47, 5.25, 10.46], [1.72, 5.67, 10.55], [-4.4, 9.99, 10.54], [2.05, 3.47, 10.62], [0.83, 7.83, 10.7], [-11.36, 9.42, 10.71], [-7.81, 12.02, 10.78], [3.9, 8.62, 12.09], [-4.77, 13.08, 12.17], [-2.32, 6.71, 12.18], [-8.43, 10.47, 12.32], [4.58, 6.47, 12.41], [1.53, 2.16, 12.41], [-0.73, 2.48, 12.5], [2.32, 6.24, 12.64], [1.72, 8.49, 12.65], [-6.95, 12.95, 12.73], [-4.38, 9.57, 14.04], [2.2, 3.51, 14.11], [-0.85, 5.11, 14.12], [-11.21, 9.49, 14.2], [-1.72, 7.27, 14.28], [-7.82, 11.59, 14.28], [0.47, 7.7, 14.35], [5.11, 7.37, 14.43], [-6.58, 9.72, 14.44], [1.33, 5.53, 14.52], [-6.83, 12.86, 15.82], [1.33, 2.3, 15.9], [-4.05, 10.74, 15.91], [2.58, 6.61, 16.06], [-7.63, 8.63, 16.14], [-1.53, 4.32, 16.14], [-8.68, 10.65, 16.23], [-2.05, 6.52, 16.38], [-7.43, 14.96, 16.39], [0.73, 4.4, 16.46], [-7.43, 11.73, 17.77], [0.47, 7.54, 17.85], [-11.21, 9.89, 17.86], [-6.58, 9.56, 17.94], [-4.38, 9.99, 18.01], [1.72, 5.67, 18.01], [5.11, 7.77, 18.09], [-5.25, 12.15, 18.17], [-8.3, 13.75, 18.18], [-1.72, 7.69, 18.25], [0.85, 4.32, 19.56], [-7.84, 8.78, 19.65], [-8.43, 11.04, 19.66], [-5.38, 14.77, 19.8], [-10.67, 10.78, 19.87], [-7.62, 15.09, 19.88], [2.32, 6.8, 19.96], [-3.78, 10.56, 20.11], [-1.31, 4.17, 20.1], [-10.03, 8.62, 20.17], [1.74, 5.28, 21.52], [5.24, 7.78, 21.62], [-7.0, 9.47, 21.6], [-8.18, 13.82, 21.67], [-7.84, 11.62, 21.8], [-1.74, 7.28, 21.78], [-5.61, 12.03, 21.88], [2.02, 3.08, 21.89], [-0.47, 5.39, 21.93], [-4.79, 9.86, 22.01], [-0.81, 8.58, 23.42], [4.36, 6.64, 23.37], [2.03, 6.45, 23.41], [-0.53, 2.23, 23.54], [-1.48, 4.32, 23.51], [-7.67, 8.64, 23.55], [-5.69, 14.79, 23.68], [-8.28, 10.89, 23.84], [-10.51, 10.58, 23.72], [-5.46, 8.78, 23.87], [-1.32, 13.75, 6.72], [-3.74, 7.99, 6.69], [2.09, 9.45, 6.68], [-5.23, 5.13, 6.76], [1.32, 11.55, 6.92], [-4.8, 15.88, 6.94], [-2.67, 3.27, 7.07], [-1.01, 11.7, 7.01], [-3.49, 14.14, 6.89], [4.25, 9.81, 7.1], [-9.91, 8.54, 8.31], [-4.77, 6.59, 8.3], [-7.12, 6.39, 8.43], [-3.54, 10.9, 8.59], [-4.55, 12.91, 8.56], [1.5, 8.61, 8.62], [-2.56, 6.32, 8.71], [0.96, 10.8, 8.95], [-1.37, 10.64, 8.91], [3.73, 8.72, 8.96], [-4.38, 16.02, 10.33], [-2.57, 3.24, 10.37], [-5.09, 5.6, 10.35], [-3.53, 13.88, 10.46], [-7.43, 5.67, 10.55], [-1.35, 1.36, 10.54], [-1.0, 12.1, 10.62], [-8.32, 7.83, 10.7], [-2.2, 9.42, 10.71], [-4.76, 3.39, 10.78], [-5.25, 8.62, 12.09], [-1.72, 4.45, 12.17], [-5.38, 15.34, 12.18], [0.73, 10.47, 12.32], [-4.58, 6.47, 12.41], [-1.53, 10.79, 12.41], [-3.78, 11.11, 12.5], [-6.83, 6.24, 12.64], [-7.43, 8.49, 12.65], [-3.9, 4.32, 12.73], [-1.33, 0.94, 14.04], [-0.85, 12.14, 14.11], [-3.9, 13.74, 14.12], [-2.05, 9.49, 14.2], [-4.77, 15.9, 14.28], [1.33, 11.59, 14.28], [-8.68, 7.7, 14.35], [-4.05, 7.37, 14.43], [2.58, 9.72, 14.44], [-1.72, 14.16, 14.52], [-3.78, 4.23, 15.82], [-1.72, 10.93, 15.9], [-1.0, 2.11, 15.91], [-6.58, 6.61, 16.06], [1.53, 8.63, 16.14], [-4.58, 12.95, 16.14], [0.47, 10.65, 16.23], [-5.11, 15.15, 16.38], [-4.38, 6.33, 16.39], [-2.32, 13.03, 16.46], [-4.38, 3.1, 17.77], [-8.68, 7.54, 17.85], [-2.05, 9.89, 17.86], [2.58, 9.56, 17.94], [-1.33, 1.36, 18.01], [-7.43, 5.67, 18.01], [-4.05, 7.77, 18.09], [-2.2, 3.52, 18.17], [-5.25, 5.12, 18.18], [-10.88, 7.69, 18.25], [-2.2, 12.94, 19.56], [1.32, 8.78, 19.63], [0.72, 11.03, 19.64], [-2.32, 6.16, 19.81], [-1.53, 10.8, 19.88], [-4.58, 6.47, 19.88], [-6.82, 6.8, 19.95], [-0.73, 1.92, 20.1], [-4.37, 12.8, 20.11], [-0.86, 8.65, 20.21], [-7.39, 5.3, 21.53], [-3.93, 7.83, 21.61], [2.18, 9.43, 21.58], [-5.09, 5.19, 21.67], [1.34, 11.62, 21.74], [-4.79, 15.88, 21.81], [-2.54, 3.39, 21.85], [-0.98, 11.68, 21.92], [-3.52, 14.0, 21.93], [4.37, 9.82, 21.99], [-9.89, 8.66, 23.1], [-4.8, 6.73, 23.38], [-7.04, 6.58, 23.22], [-3.48, 10.9, 23.53], [-4.5, 12.93, 23.53], [1.55, 8.64, 23.56], [-2.61, 6.22, 23.56], [1.01, 10.85, 23.77], [-1.26, 10.65, 23.81], [3.75, 8.69, 23.84], [-0.97, 8.53, 36.53], [0.05, 11.4, 36.52], [1.07, 9.96, 33.99], [-1.98, 9.96, 34.08], [-0.96, 8.52, 31.55], [0.05, 11.39, 31.55], [0.99, 9.91, 29.21], [-2.09, 9.79, 29.09], [-1.71, 7.45, 24.71], [-0.52, 11.28, 26.95], [-3.0, 11.4, 36.53], [-8.09, 5.65, 36.52], [-0.97, 12.84, 33.99], [-4.02, 12.84, 34.08], [-3.0, 11.39, 31.55], [-1.98, 14.27, 31.55], [-0.99, 13.01, 29.14], [-3.95, 12.92, 29.09], [-4.44, 9.94, 24.89], [-2.44, 13.9, 26.41], [-5.03, 5.65, 36.53], [-4.02, 8.52, 36.52], [-3.0, 7.08, 33.99], [-6.05, 7.08, 34.08], [-5.03, 5.64, 31.55], [-4.02, 8.52, 31.55], [-2.84, 6.75, 29.14], [-5.86, 7.19, 29.2], [-5.41, 5.48, 26.93], [-3.69, 8.14, 26.86], [-5.03, 14.28, 36.53], [-10.12, 8.52, 36.52], [-9.1, 7.08, 33.99], [-6.05, 15.71, 34.08], [-5.03, 14.27, 31.55], [-10.12, 8.52, 31.55], [-8.91, 7.11, 28.98], [-5.86, 15.83, 28.73], [-5.29, 15.27, 25.43], [-9.85, 8.81, 26.66], [-7.07, 8.53, 36.53], [-6.05, 11.4, 36.52], [-5.03, 9.96, 33.99], [-8.08, 9.96, 34.08], [-7.07, 8.52, 31.55], [-6.05, 11.39, 31.55], [-5.05, 10.13, 28.92], [-8.08, 10.07, 29.02], [-6.73, 8.61, 26.88], [-5.6, 12.09, 26.66], [5.14, 8.53, 36.53], [0.05, 2.77, 36.52], [-11.14, 9.96, 33.99], [-1.98, 1.33, 34.08], [5.14, 8.52, 31.55], [0.05, 2.76, 31.55], [1.1, 1.5, 29.09], [4.2, 10.03, 28.54], [-1.34, 1.14, 24.96], [0.51, 3.2, 26.61], [-9.1, 11.4, 36.53], [-8.09, 14.28, 36.52], [-7.07, 12.84, 33.99], [2.09, 4.21, 34.08], [-9.1, 11.39, 31.55], [-8.08, 14.27, 31.55], [-6.97, 12.93, 29.12], [2.24, 4.38, 28.95], [-8.16, 11.46, 25.56], [-7.98, 14.29, 26.7], [-3.0, 2.77, 36.53], [-1.98, 5.65, 36.52], [-0.97, 4.21, 33.99], [-4.02, 4.21, 34.08], [-3.0, 2.76, 31.55], [-1.98, 5.64, 31.55], [-0.84, 4.22, 29.11], [-4.03, 3.96, 29.03], [1.75, 11.41, 25.35], [-2.33, 5.13, 26.65], [1.07, 5.65, 36.53], [2.09, 8.52, 36.52], [3.1, 7.08, 33.99], [0.05, 7.08, 34.08], [1.07, 5.64, 31.55], [2.09, 8.52, 31.55], [3.28, 7.2, 29.12], [0.12, 7.1, 28.95], [1.71, 5.78, 25.13], [1.91, 8.56, 26.82]], "largest_force_eV_per_A": 0.056}, "notes_on_the_results": {"warnings": ["The joined cell has rearranged, moving an atom of Li in LiPb by 2.6 Å, and another search could end elsewhere.", "The crystals have begun to react or mix, and the values include that. These atoms have lost at least half of their shortest bonds to their own crystal, and are bonded to the other: 4 Li of LiPb (from Pb to O)."]}, "run_times": ["structure search with the learned potential PET-MAD and D3 (290 atoms): 724 s on 16 vCPUs (AMD EPYC).", "r²SCAN+rVV10 potentials and edges of a bulk crystal in our DFT code (40 atoms): 9 s on 16 vCPUs (AMD EPYC).", "HSE06 band edges of a bulk crystal in our DFT code (40 atoms): 116 s on 60 vCPUs (AMD EPYC).", "r²SCAN+rVV10 relaxation of a slab in our DFT code, 5 runs (90 to 290 atoms): 66 to 3,410 s each on 16 vCPUs (AMD EPYC).", "r²SCAN+rVV10 single point of a slab in our DFT code, 2 runs (290 atoms): 499 to 586 s each on 60 vCPUs (AMD EPYC, Intel Xeon).", "r²SCAN+rVV10 single point of a slab in our DFT code, 3 runs (90 to 200 atoms): 74 to 325 s each on 16 vCPUs (AMD EPYC)."]}